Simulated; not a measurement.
{"formula": "Mn16GeC4", "space_group": "C2/m", "property": "orbital make-up of the electronic states", "method": {"name": "r²SCAN, with Löwdin's projections of the states", "program": "our DFT code", "known_error": "In our tests on 61 crystals, our DFT code and VASP agreed within 0.05 eV on a centre and 1 point on a share nine times in ten, but another choice of orbitals often changes a share by 10 to 60% of itself, and typically moves a centre by 0.1 eV, or by 0.3 for an early metal's d and 0.7 for a metal's p."}, "notes": ["Our DFT code projects the states on free atoms' orbitals, made orthogonal by Löwdin's method, and our own script averages over energy, so counts and shares are approximate.", "A shell's centre is the mean energy of the middle 80% of its filled states, over all its element's atoms, and its marks are the means around their 10% and 90% points. Its count includes its share of the bonds, so a formally empty shell has one too.", "Energies are from the Fermi level, and states are counted down to −12 eV, or −17 for Ge 4s, Ge 4p and C 2p. A shell may have gaps between its marks, so its centre is a mean and needn't be a level. Weight in a distant band can pull a mark far out, and the centre too.", "Densities of states are of both spins, and are converged to about 5%, except beside narrow peaks and in dips. Those at the Fermi level are averaged over about 0.1 eV, so beside a steep edge they take in its tail.", "The rest of the states lies in shells that aren't named, such as most elements' outer s, or in no orbital, as between the atoms. Most metals' empty p shells aren't projected on, so their neighbours' counts and shares take in part of that weight.", "The remaining notes are on the crystal's structure and ground state.", "r²SCAN can give a metal moments that are too large, or that the real one lacks, and can choose the wrong order.", "r²SCAN's large moments on Mn made several metals' volumes over 5% too large in our tests."], "structure": {"cell": {"a": 10.726, "b": 8.104, "c": 6.507, "beta": 120.81}, "sites": [["Mn", "4g", 0, 0.3265, 0], ["Mn", "4i", 0.1272, 0, 0.2281], ["Mn", "4i", 0.2864, 0, 0.7208], ["Mn", "4i", 0.4066, 0, 0.2415], ["Mn", "8j", 0.1184, 0.277, 0.4643], ["Mn", "8j", 0.1461, 0.1631, 0.8831], ["Ge", "2c", 0, 0, 0.5], ["C", "8j", 0.1956, 0.2505, 0.2253]], "relaxed_in": "r²SCAN", "starting_structure": "a guess, made by putting other elements into another crystal's structure, and relaxing or resizing it with learned potentials"}, "values": {"filled_shells": {"Mn 3d": {"electrons_per_atom": 5.6, "centre_eV": -2.93, "lower_mark_eV": -5.1, "upper_mark_eV": -0.9}, "Ge 4s": {"electrons_per_atom": 1.5, "centre_eV": -10.08, "lower_mark_eV": -10.7, "upper_mark_eV": -4.2}, "Ge 4p": {"electrons_per_atom": 3.5, "centre_eV": -4.33, "lower_mark_eV": -6.8, "upper_mark_eV": -1.2}, "C 2p": {"electrons_per_atom": 3.6, "centre_eV": -4.89, "lower_mark_eV": -6.7, "upper_mark_eV": -1.7}}, "states_at_the_fermi_level_per_eV_per_atom": 0.4, "mean_states_per_eV_per_atom_in_ranges_from_the_fermi_level": {"−1.5 to 0 eV": 0.65, "−0.3 to 0 eV": 0.47, "0 to 0.3 eV": 0.48, "0 to 1.5 eV": 0.84}, "shares_at_the_fermi_level_percent": {"Mn 3d": 83, "C 2p": 4, "Ge 4p": 2, "the rest": 11}, "states_at_the_fermi_level_per_eV_per_atom_of_its_element": {"Mn 3d": 0.43, "Ge 4s": 0.013, "Ge 4p": 0.18, "C 2p": 0.085}}, "ground_state": {"method": "r²SCAN", "program": "our DFT code", "energy_above_hull_meV_per_atom": 55, "magnetic_order": "antiferromagnetic"}, "notes_on_the_results": {"notes": ["Within 1.5 eV of the Fermi level the density of states, per eV and atom and averaged over about 0.1 eV, is highest (1.07) at +1.30 eV. Within 1.5 eV of the Fermi level it is lowest (0.38) at +0.05 eV."]}, "run_times": {"this_property": ["Our DFT code, r²SCAN single point with density of states (42 atoms, 120 k-points, 560-point k-mesh for the density of states, spin-polarised): 9.2 min on 16 vCPUs (Intel Xeon)."]}}